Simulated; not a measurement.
{"material": "amorphous Ge₂₆Si₇Se₆₇", "family": "chalcogenide glasses", "design": {"Ge": 26, "As": 0, "Sb": 0, "Si": 7, "Ga": 0, "chalcogens": {"Se": 100}}, "nominal_atomic_percent": {"Ge": 26, "Si": 7, "Se": 67.0}, "method": "One small cell of this glass, which a learned potential quenched from the melt. r²SCAN-D3 in the DFT code relaxed the atoms without spin, in a cell whose volume the potential had set, and HSE06 was run on the result. A gap lies between a cell's highest filled and lowest empty levels at Γ. The gap without tail states leaves about four orbitals per hundred atoms out of each band. The formation energy is from the elements' crystals, with no correction. The quench is many orders of magnitude faster than any real melt's, and the glass has no hydrogen or pores, so a deposited film may be denser or lighter. This composition may crystallise or unmix when it is really melted. In tests r²SCAN-D3 lowered the potential's resting cells by 20 to 75 meV/atom, so the potential's structures are approximate.", "check_against_measurements": "None of these values has been checked against measurements.", "atoms_in_the_cell": {"Ge": 21, "Se": 54, "Si": 6}, "shows_crystalline_order": false, "formation_energy_ev_per_atom": -0.226, "r2scan_gap_ev": 0.95, "r2scan_gap_without_tail_states_ev": 1.689, "hse06_gap_ev": 1.439, "hse06_gap_without_tail_states_ev": 2.246, "relaxation": {"converged": true, "steps": 9, "energy_change_ev": -0.963, "largest_force_left_ev_per_angstrom": 0.055}, "structure_from_the_learned_potential": {"cubic_cell_side_angstrom": 13.829, "positions_angstrom": {"Ge": [[4.316, 4.73, 4.636], [11.036, 7.952, 10.856], [11.083, 8.55, 4.809], [2.373, 11.471, 6.796], [6.172, 4.224, 7.696], [13.006, 5.069, 11.663], [9.345, 10.152, 13.107], [9.457, 10.616, 3.109], [0.951, 2.088, 12.944], [8.79, 13.628, 2.276], [2.224, 6.895, 11.371], [1.805, 8.499, 8.755], [13.552, 13.036, 7.383], [3.335, 12.354, 3.56], [8.67, 5.965, 5.768], [7.475, 7.897, 11.22], [13.297, 1.115, 10.297], [1.484, 10.7, 1.687], [12.572, 3.956, 1.217], [2.898, 13.31, 0.583], [7.529, 0.695, 0.226]], "Se": [[8.881, 4.984, 1.591], [0.317, 11.594, 5.597], [4.315, 2.382, 5.018], [7.831, 2.407, 3.746], [1.21, 13.122, 2.398], [10.613, 4.585, 5.039], [1.989, 5.291, 4.354], [12.064, 6.175, 1.92], [11.712, 12.406, 8.774], [13.38, 7.823, 4.896], [9.997, 11.616, 11.332], [3.996, 12.869, 5.75], [5.87, 2.051, 6.732], [0.356, 6.739, 12.84], [9.543, 8.262, 2.972], [2.497, 11.191, 13.422], [3.23, 9.251, 7.011], [7.631, 5.662, 11.992], [3.074, 10.011, 3.299], [11.391, 2.244, 2.45], [13.352, 9.085, 8.284], [10.232, 11.632, 1.059], [5.128, 3.767, 9.819], [4.82, 13.305, 1.981], [5.058, 5.978, 6.524], [3.946, 5.781, 12.612], [1.664, 12.664, 8.729], [1.021, 3.35, 1.114], [9.091, 8.591, 9.661], [6.105, 2.653, 0.323], [3.122, 1.155, 12.766], [10.234, 7.633, 6.782], [11.446, 3.897, 12.964], [7.079, 9.449, 12.981], [13.332, 9.435, 1.53], [7.505, 11.895, 3.425], [9.358, 1.32, 12.637], [10.635, 1.029, 6.397], [8.254, 0.087, 9.177], [11.627, 5.851, 9.904], [5.64, 7.573, 9.751], [8.441, 4.722, 7.958], [2.057, 6.64, 2.422], [1.871, 6.154, 9.145], [10.982, 10.937, 4.885], [0.831, 3.415, 10.89], [12.98, 1.343, 6.493], [11.133, 2.255, 9.88], [13.132, 0.451, 12.678], [10.578, 8.099, 13.173], [6.589, 12.995, 12.457], [5.386, 5.329, 2.584], [2.56, 9.199, 10.889], [12.763, 9.56, 10.507]], "Si": [[13.769, 7.476, 2.681], [7.001, 3.777, 2.077], [9.729, 3.618, 3.209], [10.446, 0.499, 8.625], [5.564, 5.668, 10.988], [8.565, 13.406, 11.416]]}}, "structure_relaxed_by_dft": {"cubic_cell_side_angstrom": 13.829, "positions_angstrom": {"Ge": [[4.331, 4.72, 4.721], [11.122, 7.923, 10.803], [10.905, 8.58, 4.849], [2.325, 11.556, 6.793], [6.205, 4.192, 7.806], [13.054, 5.011, 11.626], [9.351, 10.238, 13.022], [9.418, 10.632, 3.024], [0.827, 2.017, 12.893], [8.882, 13.699, 2.277], [2.293, 6.825, 11.373], [1.843, 8.592, 8.886], [13.476, 13.11, 7.191], [3.506, 12.263, 3.538], [8.606, 5.795, 5.741], [7.549, 7.793, 11.361], [13.237, 0.978, 10.181], [1.523, 10.66, 1.72], [12.597, 3.951, 1.197], [2.843, 13.416, 0.647], [7.59, 0.736, 0.216]], "Se": [[8.909, 4.869, 1.634], [0.311, 11.479, 5.538], [3.975, 2.477, 5.326], [7.949, 2.274, 3.745], [1.285, 13.031, 2.582], [10.737, 4.614, 5.049], [1.999, 5.165, 4.387], [12.104, 6.218, 1.78], [11.753, 12.491, 8.726], [13.223, 7.823, 4.954], [9.859, 11.641, 11.184], [4.099, 12.766, 5.707], [5.863, 2.099, 6.678], [0.398, 6.66, 12.801], [9.499, 8.274, 2.908], [2.376, 11.345, 13.453], [3.305, 9.445, 7.217], [7.585, 5.568, 12.193], [3.142, 9.933, 3.277], [11.504, 2.245, 2.436], [13.482, 9.41, 8.425], [10.269, 11.605, 0.955], [5.106, 3.723, 9.877], [4.751, 13.588, 2.041], [5.105, 5.937, 6.593], [3.912, 5.697, 12.662], [1.651, 13.08, 8.498], [1.026, 3.286, 1.039], [9.096, 8.373, 9.685], [6.029, 2.604, 0.467], [3.068, 1.211, 12.796], [9.951, 7.709, 6.759], [11.434, 4.005, 12.971], [7.106, 9.476, 13.021], [13.528, 9.259, 1.345], [7.432, 11.863, 3.2], [9.309, 1.398, 12.505], [10.486, 0.927, 6.22], [8.207, 0.071, 9.045], [11.757, 5.839, 9.838], [5.708, 7.496, 9.873], [8.471, 4.599, 7.981], [2.04, 6.676, 2.547], [2.061, 6.225, 9.086], [10.918, 10.978, 4.822], [0.8, 3.326, 10.841], [12.784, 1.379, 6.276], [11.16, 2.216, 9.742], [13.021, 0.412, 12.674], [10.699, 8.234, 13.127], [6.527, 13.084, 12.441], [5.587, 5.369, 2.804], [2.602, 9.16, 11.049], [12.787, 9.583, 10.64]], "Si": [[13.739, 7.452, 2.81], [7.027, 3.696, 2.166], [9.852, 3.591, 3.303], [10.378, 0.534, 8.488], [5.582, 5.578, 11.08], [8.481, 13.485, 11.334]]}}, "run_times": ["a learned potential's quench at 0.5 K/ps in LAMMPS, 4 melts to a run, 4 runs (400 atoms): 5,730 to 5,756 s each on 4 vCPUs (AMD EPYC).", "a learned potential's quench of 6 small cells in LAMMPS (81 atoms): 237 s on 4 vCPUs (Intel Xeon).", "r²SCAN-D3 relaxation, 6 runs (80 to 81 atoms): 68 to 329 s each on 16 vCPUs (AMD EPYC, Intel Xeon).", "r²SCAN-D3 single point, 6 runs (80 to 81 atoms): 10 to 36 s each on 16 vCPUs (AMD EPYC, Intel Xeon).", "HSE06 single point, 6 runs (80 to 81 atoms): 28 to 50 s each on 16 vCPUs (AMD EPYC)."]}